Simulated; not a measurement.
{"material": "P4₂/nmc Nb₄O₅(201) on P6₃/mmc Al₅C₃N(0001)", "family": "metals on semiconductors and insulators", "design": {"substrate": "Al5C3N", "film": "Nb4O5", "fit": 1}, "method": "One abrupt interface between two stoichiometric slabs in vacuum, at 0 K, with the film strained to the substrate. Indices are on the axes of each space group's standard setting. Each crystal was relaxed beforehand in r²SCAN+rVV10 in VASP. The learned potential PET-MAD ranked its faces and endings, and with D3 chose the arrangement, and but for magnetic metals and some other magnets set the film's thinning and inner displacements and each slab's far face, which DFT holds as they are. r²SCAN+rVV10 in our DFT code (PAW, 480 eV, dipole correction) relaxed up to 6 Å on each side of the interface, and the same atoms of each slab alone, for up to three pairs of endings. The values are those of the pair with the highest work of separation less the cost of its two cuts, which is the potential's less what the bare slabs gain in DFT. Band edges are those of the unstrained bulk crystals in HSE06, plus any spin–orbit shift from r²SCAN in VASP, lined up by the atoms' potentials in each slab's middle, and followed to the interface along any field there.", "check_against_measurements": {"summary": "The barriers were compared with published measurements on 249 pairs, whatever face was measured and with a pair's two barriers related by its measured gap, and were 0.45 eV off for electrons and 0.53 for holes (root mean square), with the largest misses on wide gaps. Their differences between two substrates under one metal beat predicting none, though for electrons only narrowly without the gaps of over 5 eV, but those between two metals on one substrate didn't: they were 0.44 eV off against 0.38, though 70% of those measured at 0.2 eV or more had the right sign. The works were compared with those of 62 pairs, mostly from liquid drops on ceramics or glass and then raised by 28% (the median by which the solid metals' calculated surface energies exceed their liquids' measured surface tensions), and were 0.76 J/m² too high on average, most of all on nitrides, SiC and diamond, and their differences were worse than predicting none (1.04 against 0.54 J/m²). The dipole is unchecked. Where two metals' barriers were calculated to differ by 0.65 eV or more, the measured difference was typically a third of that, so a ranking of metals is the calculation's, and may not hold in real contacts. The 25 electron barriers that were calculated at 0.6 eV or less, with 1.5 eV or more for holes, were 0.5 eV too low on average. About a fifth of the library was added after this comparison: most of its magnets, ordered alloys and semimetals, every crystal of over 24 atoms, and those with Pr, Nd or a noble gas. Eleven electron barriers with those metals, seven of them Cr's, were then 0.77 eV off, or 0.43 without Cr on BN, which was 2.2 eV too low. Three more were stopped unfinished.", "properties": {"electron barrier": {"bar": "missed, with an error in a change of substrate of 0.63 eV, against a bar of 0.40 and 1.31 for predicting no change", "least_change_taken_as_resolved": "0.65 eV"}, "hole barrier": {"bar": "missed, with an error in a change of substrate of 0.80 eV, against a bar of 0.40 and 1.71 for predicting no change", "least_change_taken_as_resolved": "0.8 eV"}}, "failed": {"a barrier's change between two metals on one substrate": "an error of 0.44 eV, against a bar of 0.40 and 0.38 for predicting no change", "work of separation": "an error in a change of 1.04 J/m², against a bar of 0.45 and 0.54 for predicting no change"}}, "known_limit": "Against measurements of liquid metals on crystals with a gap, this method's works of separation did worse than predicting no change. They are those of ideal, clean faces, and can be many times the measured ones, above all on diamond, SiC and nitrides.", "warnings": ["Nothing tests how far the two crystals would react in time, or whether this interface could be grown. Other faces, endings or oxygen contents can give very different values."], "substrate": {"formula": "Al5C3N", "space_group": "P6_3/mmc", "lattice_lengths_A": [3.322, 3.322, 20.757], "face": "(0001)", "cells_in_the_ending": 1, "outer_planes_before_relaxing": "AlC, Al at 2.2 Å", "on_the_relaxed_bare_face": "each element's outermost atom lies at a depth of 0.0 Å for Al, 0.2 Å for C and 8.4 Å for N", "hse06_gap_eV": 2.3, "r2scan_rvv10_gap_without_spin_orbit_coupling_eV": 1.8, "spin_orbit_coupling_included": false, "bare_ionisation_energy_eV": 4.83, "bare_electron_affinity_eV": 2.53}, "film": {"formula": "Nb4O5", "space_group": "P4_2/nmc", "lattice_lengths_A": [6.645, 6.645, 4.8], "face": "(201)", "cells_in_the_ending": 1, "outer_planes_before_relaxing": "O₃, NbO₂ at 0.4 Å, Nb₆ at 0.9 Å, NbO₂ at 1.3 Å", "on_the_relaxed_bare_face": "each element's outermost atom lies at a depth of 0.0 Å for O and 0.6 Å for Nb", "note": "The lattice lengths are the unstrained crystal's, and the bare levels the strained film's.", "bare_work_function_eV": 3.75}, "fit": "1 cell of Nb₄O₅(201) on 8 of Al₅C₃N(0001), with [010] along [11-20], in 76.5 Å² and 234 atoms; the film is strained by +0.0% and −1.4% in the plane and +0.7% along its normal", "values": {"electron_barrier_eV": 0.72, "hole_barrier_eV": 1.58, "work_of_separation_J_per_m2": 2.45, "shortest_distance_across_A": 1.79, "interface_dipole_eV": 0.5}, "standard_errors": {}, "definitions": {"electron_barrier_eV": "The substrate's conduction edge less the Fermi level.", "hole_barrier_eV": "The Fermi level less the substrate's valence edge.", "work_of_separation_J_per_m2": "The energy to part the interface into two relaxed slabs, with the film still strained.", "shortest_distance_across_A": "The shortest distance between an atom of the substrate and one of the film.", "interface_dipole_eV": "How far joining raises the film's levels against the substrate's, from where a common vacuum level puts them."}, "search": ["the learned potential PET-MAD, with D3's dispersion, relaxed 32 placings of 2 pairs of endings, and has a work of separation of 2.62 J/m² for this one", "Al₅C₃N ends, before relaxing and in one cell of its face, in AlC, Al at 2.2 Å", "Nb₄O₅ ends, before relaxing and in one cell of its face, in O₃, NbO₂ at 0.4 Å, Nb₆ at 0.9 Å, NbO₂ at 1.3 Å"], "other_endings": ["in the same DFT with Al₅C₃N ending in AlN, AlC at 2.1 Å, which ranks 0.17 J/m² behind: electron barrier 0.70 eV, hole barrier 1.60 eV, dipole +0.08 eV and work of separation 2.28 J/m², with a bare ionisation energy of 5.27 eV for Al₅C₃N and O–Al nearest across (its joined cell's furthest atom, of N, moved 0.20 Å)"], "bonding": "shortest distance across 1.79 Å (O–Al, the film's atom first); contacts within 1.17 times their covalent radii and 0.7 Å of both atoms' shortest: O–Al 6.5 per nm² at 1.79–1.88 Å, Nb–C 6.5 per nm² at 2.28–2.73 Å, Nb–Al 7.8 per nm² at 2.79–2.98 Å", "structure": {"cell_A": [[6.645, 0.0, 0.0], [0.0, 11.509, 0.0], [0.0, 0.0, 46.08]], "symbols": "Al N Al C Al C Al C Al Al N Al C Al C Al C Al Al N Al C Al C Al C Al Al N Al C Al C Al C Al Al N Al C Al C Al C Al Al N Al C Al C Al C Al Al N Al C Al C Al C Al Al N Al C Al C Al C Al Al N Al C Al C Al C Al Al N Al C Al C Al C Al Al N Al C Al C Al C Al Al N Al C Al C Al C Al Al N Al C Al C Al C Al Al N Al C Al C Al C Al Al N Al C Al C Al C Al Al N Al C Al C Al C Al O O O O O Nb Nb Nb Nb Nb Nb Nb Nb O O O O O O O O O O Nb Nb Nb Nb Nb Nb Nb Nb O O O O O O O O O O Nb Nb Nb Nb Nb Nb Nb Nb O O O O O O O O O O Nb Nb Nb Nb Nb Nb Nb Nb O O O O O O O O O O Nb Nb Nb Nb Nb Nb Nb Nb O O O O O", "substrate_atoms": 144, "positions_from_the_learned_potential_A": [[1.66, 0.96, 6.64], [0.0, 11.51, 6.5], [0.0, 11.5, 8.53], [1.66, 0.96, 8.85], [1.66, 0.96, 10.76], [0.0, 0.0, 11.75], [-0.0, 1.92, 12.74], [-0.0, 1.92, 14.66], [0.0, 0.0, 14.95], [-0.0, 1.92, 16.94], [0.0, 0.0, 16.94], [0.0, 0.0, 18.93], [-0.0, 1.92, 19.22], [0.0, 1.92, 21.14], [6.64, 0.04, 22.07], [1.64, 0.95, 23.13], [1.65, 0.95, 25.05], [6.64, 11.45, 25.34], [4.98, 0.96, 6.64], [3.32, 11.51, 6.5], [3.32, 11.5, 8.53], [4.99, 0.96, 8.85], [4.98, 0.96, 10.76], [3.32, 0.0, 11.75], [3.32, 1.92, 12.74], [3.32, 1.92, 14.66], [3.32, 0.0, 14.95], [3.32, 1.92, 16.94], [3.32, 0.0, 16.94], [3.32, 0.0, 18.93], [3.32, 1.92, 19.22], [3.32, 1.93, 21.15], [3.32, 11.51, 22.16], [5.0, 0.95, 23.13], [4.99, 0.95, 25.05], [3.32, 0.02, 25.26], [3.32, 3.83, 6.64], [1.66, 2.87, 6.5], [1.66, 2.87, 8.53], [3.32, 3.83, 8.85], [3.32, 3.84, 10.76], [1.66, 2.88, 11.75], [1.66, 4.8, 12.74], [1.66, 4.8, 14.66], [1.66, 2.88, 14.95], [1.66, 4.8, 16.94], [1.66, 2.88, 16.94], [1.66, 2.88, 18.93], [1.66, 4.8, 19.22], [1.67, 4.78, 21.15], [1.66, 2.88, 22.19], [3.32, 3.8, 23.17], [3.32, 3.82, 25.16], [1.63, 2.86, 25.37], [1.66, 6.71, 6.64], [0.0, 5.75, 6.5], [0.0, 5.75, 8.53], [1.66, 6.71, 8.85], [1.66, 6.71, 10.76], [-0.0, 5.75, 11.75], [6.64, 7.67, 12.74], [6.64, 7.67, 14.66], [-0.0, 5.75, 14.95], [6.64, 7.67, 16.94], [-0.0, 5.75, 16.94], [-0.0, 5.75, 18.93], [6.64, 7.67, 19.22], [0.0, 7.63, 21.12], [6.64, 5.76, 22.16], [1.66, 6.71, 23.13], [1.69, 6.73, 25.08], [6.64, 5.84, 25.37], [0.0, 3.83, 6.64], [4.99, 2.87, 6.5], [4.98, 2.87, 8.53], [0.0, 3.83, 8.85], [0.0, 3.84, 10.76], [4.98, 2.88, 11.75], [4.98, 4.8, 12.74], [4.98, 4.8, 14.66], [4.98, 2.88, 14.95], [4.98, 4.8, 16.94], [4.98, 2.88, 16.94], [4.98, 2.88, 18.93], [4.98, 4.8, 19.22], [4.98, 4.78, 21.15], [4.98, 2.88, 22.18], [6.64, 3.87, 23.17], [6.64, 3.91, 25.11], [5.01, 2.86, 25.37], [4.98, 6.71, 6.64], [3.32, 5.75, 6.5], [3.32, 5.75, 8.53], [4.99, 6.71, 8.85], [4.98, 6.71, 10.76], [3.32, 5.75, 11.75], [3.32, 7.67, 12.74], [3.32, 7.67, 14.66], [3.32, 5.75, 14.95], [3.32, 7.67, 16.94], [3.32, 5.75, 16.94], [3.32, 5.75, 18.93], [3.32, 7.67, 19.22], [3.32, 7.68, 21.13], [3.32, 5.74, 22.19], [4.98, 6.71, 23.13], [4.96, 6.73, 25.08], [3.32, 5.74, 25.23], [3.32, 9.59, 6.64], [1.66, 8.63, 6.5], [1.66, 8.63, 8.53], [3.32, 9.59, 8.85], [3.32, 9.59, 10.76], [1.66, 8.63, 11.75], [1.66, 10.55, 12.74], [1.66, 10.55, 14.66], [1.66, 8.63, 14.95], [1.66, 10.55, 16.94], [1.66, 8.63, 16.94], [1.66, 8.63, 18.93], [1.66, 10.55, 19.22], [1.7, 10.57, 21.12], [1.69, 8.61, 22.11], [3.32, 9.58, 23.11], [3.32, 9.57, 25.07], [1.55, 8.67, 25.18], [0.0, 9.59, 6.64], [4.99, 8.63, 6.5], [4.98, 8.63, 8.53], [0.0, 9.59, 8.85], [0.0, 9.59, 10.76], [4.98, 8.63, 11.75], [4.98, 10.55, 12.74], [4.98, 10.55, 14.66], [4.98, 8.63, 14.95], [4.98, 10.55, 16.94], [4.98, 8.63, 16.94], [4.98, 8.63, 18.93], [4.98, 10.55, 19.22], [4.95, 10.58, 21.11], [4.95, 8.61, 22.11], [6.64, 9.62, 22.91], [6.64, 9.64, 24.73], [5.09, 8.67, 25.18], [1.73, 3.12, 39.58], [4.91, 3.12, 39.57], [3.32, 0.17, 39.28], [1.89, 9.06, 39.3], [4.76, 9.06, 39.29], [6.64, 2.18, 39.05], [3.32, 7.64, 38.66], [5.2, 10.97, 38.76], [1.44, 10.97, 38.76], [4.65, 4.82, 38.45], [2.0, 4.82, 38.45], [0.0, 8.41, 38.58], [3.32, 2.22, 38.39], [1.41, 6.84, 38.25], [5.24, 6.84, 38.25], [6.64, 4.03, 37.93], [1.39, 1.4, 37.77], [5.24, 1.4, 37.77], [1.89, 10.62, 36.84], [4.75, 10.62, 36.84], [3.32, 7.91, 36.76], [1.89, 5.15, 36.39], [4.75, 5.15, 36.39], [6.64, 9.78, 36.34], [3.32, 3.68, 36.07], [5.33, 7.08, 36.05], [1.31, 7.08, 36.05], [4.68, 0.98, 35.81], [1.96, 0.98, 35.81], [6.64, 4.35, 35.78], [3.32, 9.8, 35.51], [1.43, 2.92, 35.43], [5.21, 2.92, 35.44], [6.64, 0.18, 35.24], [1.43, 8.95, 35.06], [5.21, 8.95, 35.05], [1.91, 6.7, 34.09], [4.73, 6.7, 34.09], [3.32, 3.97, 33.88], [1.91, 1.23, 33.69], [4.74, 1.23, 33.68], [0.0, 5.89, 33.57], [3.32, 11.28, 33.31], [5.28, 3.18, 33.31], [1.36, 3.18, 33.31], [4.68, 8.57, 33.06], [1.96, 8.57, 33.07], [6.64, 0.47, 33.07], [3.32, 5.86, 32.81], [1.42, 10.53, 32.69], [5.23, 10.52, 32.69], [6.64, 7.78, 32.5], [1.41, 5.05, 32.29], [5.23, 5.05, 32.29], [1.9, 2.82, 31.33], [4.75, 2.82, 31.33], [3.32, 0.06, 31.12], [1.91, 8.83, 30.95], [4.74, 8.83, 30.95], [0.0, 1.98, 30.82], [3.32, 7.4, 30.52], [5.28, 10.79, 30.58], [1.37, 10.79, 30.58], [4.66, 4.69, 30.31], [1.98, 4.68, 30.31], [6.64, 8.04, 30.32], [3.32, 1.96, 30.07], [1.42, 6.62, 29.89], [5.22, 6.62, 29.89], [6.64, 3.85, 29.63], [1.43, 1.15, 29.56], [5.22, 1.15, 29.55], [1.94, 10.42, 28.63], [4.71, 10.42, 28.63], [3.32, 7.76, 28.42], [1.91, 4.93, 28.13], [4.74, 4.93, 28.13], [6.64, 9.58, 28.2], [3.32, 3.45, 27.8], [5.31, 6.87, 27.74], [1.34, 6.86, 27.74], [4.69, 0.77, 27.57], [1.95, 0.77, 27.57], [0.0, 4.21, 27.6], [3.32, 9.61, 27.3], [1.43, 2.72, 27.23], [5.21, 2.72, 27.23], [6.64, 11.51, 27.19], [1.45, 8.76, 26.98], [5.19, 8.76, 26.98]], "relaxed_positions_A": [[1.66, 0.96, 6.64], [0.0, 11.51, 6.5], [0.0, 11.5, 8.53], [1.66, 0.96, 8.85], [1.66, 0.96, 10.76], [0.0, 0.0, 11.75], [0.0, 1.92, 12.74], [0.0, 1.92, 14.66], [0.0, 0.0, 14.95], [0.0, 1.92, 16.94], [0.0, 0.0, 16.94], [0.0, 0.0, 18.93], [0.0, 1.92, 19.22], [-0.0, 1.92, 21.15], [6.64, 0.04, 22.07], [1.64, 0.95, 23.16], [1.65, 0.95, 25.08], [6.64, 11.45, 25.39], [4.98, 0.96, 6.64], [3.32, 11.51, 6.5], [3.32, 11.5, 8.53], [4.99, 0.96, 8.85], [4.98, 0.96, 10.76], [3.32, 0.0, 11.75], [3.32, 1.92, 12.74], [3.32, 1.92, 14.66], [3.32, 0.0, 14.95], [3.32, 1.92, 16.94], [3.32, 0.0, 16.94], [3.32, 0.0, 18.93], [3.32, 1.92, 19.22], [3.32, 1.92, 21.16], [3.32, 11.5, 22.15], [5.0, 0.95, 23.16], [4.99, 0.95, 25.08], [3.32, 0.02, 25.33], [3.32, 3.83, 6.64], [1.66, 2.87, 6.5], [1.66, 2.87, 8.53], [3.32, 3.83, 8.85], [3.32, 3.84, 10.76], [1.66, 2.88, 11.75], [1.66, 4.8, 12.74], [1.66, 4.8, 14.66], [1.66, 2.88, 14.95], [1.66, 4.8, 16.94], [1.66, 2.88, 16.94], [1.66, 2.88, 18.93], [1.66, 4.8, 19.22], [1.67, 4.78, 21.15], [1.66, 2.88, 22.18], [3.32, 3.8, 23.2], [3.32, 3.81, 25.17], [1.63, 2.86, 25.43], [1.66, 6.71, 6.64], [0.0, 5.75, 6.5], [0.0, 5.75, 8.53], [1.66, 6.71, 8.85], [1.66, 6.71, 10.76], [0.0, 5.75, 11.75], [6.64, 7.67, 12.74], [6.64, 7.67, 14.66], [0.0, 5.75, 14.95], [6.64, 7.67, 16.94], [0.0, 5.75, 16.94], [0.0, 5.75, 18.93], [6.64, 7.67, 19.22], [-0.0, 7.63, 21.13], [6.64, 5.75, 22.15], [1.66, 6.71, 23.14], [1.69, 6.73, 25.08], [6.64, 5.85, 25.41], [0.0, 3.83, 6.64], [4.99, 2.87, 6.5], [4.98, 2.87, 8.53], [0.0, 3.83, 8.85], [0.0, 3.84, 10.76], [4.98, 2.88, 11.75], [4.98, 4.8, 12.74], [4.98, 4.8, 14.66], [4.98, 2.88, 14.95], [4.98, 4.8, 16.94], [4.98, 2.88, 16.94], [4.98, 2.88, 18.93], [4.98, 4.8, 19.22], [4.97, 4.78, 21.15], [4.99, 2.88, 22.18], [6.64, 3.87, 23.19], [6.64, 3.91, 25.15], [5.01, 2.86, 25.43], [4.98, 6.71, 6.64], [3.32, 5.75, 6.5], [3.32, 5.75, 8.53], [4.99, 6.71, 8.85], [4.98, 6.71, 10.76], [3.32, 5.75, 11.75], [3.32, 7.67, 12.74], [3.32, 7.67, 14.66], [3.32, 5.75, 14.95], [3.32, 7.67, 16.94], [3.32, 5.75, 16.94], [3.32, 5.75, 18.93], [3.32, 7.67, 19.22], [3.32, 7.68, 21.13], [3.32, 5.73, 22.17], [4.98, 6.71, 23.14], [4.96, 6.73, 25.08], [3.32, 5.75, 25.27], [3.32, 9.59, 6.64], [1.66, 8.63, 6.5], [1.66, 8.63, 8.53], [3.32, 9.59, 8.85], [3.32, 9.59, 10.76], [1.66, 8.63, 11.75], [1.66, 10.55, 12.74], [1.66, 10.55, 14.66], [1.66, 8.63, 14.95], [1.66, 10.55, 16.94], [1.66, 8.63, 16.94], [1.66, 8.63, 18.93], [1.66, 10.55, 19.22], [1.69, 10.57, 21.12], [1.69, 8.62, 22.1], [3.32, 9.59, 23.14], [3.32, 9.56, 25.11], [1.55, 8.67, 25.23], [0.0, 9.59, 6.64], [4.99, 8.63, 6.5], [4.98, 8.63, 8.53], [0.0, 9.59, 8.85], [0.0, 9.59, 10.76], [4.98, 8.63, 11.75], [4.98, 10.55, 12.74], [4.98, 10.55, 14.66], [4.98, 8.63, 14.95], [4.98, 10.55, 16.94], [4.98, 8.63, 16.94], [4.98, 8.63, 18.93], [4.98, 10.55, 19.22], [4.95, 10.57, 21.12], [4.96, 8.62, 22.1], [6.64, 9.62, 22.94], [6.64, 9.65, 24.76], [5.1, 8.67, 25.23], [1.73, 3.11, 39.64], [4.91, 3.11, 39.64], [3.32, 0.16, 39.34], [1.89, 9.05, 39.36], [4.76, 9.05, 39.36], [6.64, 2.17, 39.12], [3.32, 7.64, 38.73], [5.2, 10.96, 38.83], [1.44, 10.96, 38.83], [4.65, 4.81, 38.51], [2.0, 4.81, 38.51], [0.0, 8.4, 38.64], [3.32, 2.22, 38.45], [1.41, 6.83, 38.32], [5.24, 6.83, 38.32], [6.64, 4.02, 37.99], [1.39, 1.39, 37.83], [5.24, 1.4, 37.83], [1.89, 10.61, 36.9], [4.75, 10.62, 36.9], [3.32, 7.9, 36.83], [1.89, 5.14, 36.46], [4.75, 5.14, 36.45], [6.64, 9.77, 36.4], [3.32, 3.68, 36.13], [5.33, 7.07, 36.11], [1.31, 7.07, 36.11], [4.68, 0.97, 35.88], [1.96, 0.97, 35.88], [6.64, 4.35, 35.84], [3.32, 9.79, 35.58], [1.43, 2.91, 35.5], [5.21, 2.91, 35.5], [6.64, 0.17, 35.3], [1.43, 8.94, 35.12], [5.21, 8.94, 35.12], [1.91, 6.69, 34.15], [4.73, 6.69, 34.15], [3.32, 3.96, 33.95], [1.91, 1.22, 33.75], [4.74, 1.22, 33.75], [0.0, 5.88, 33.63], [3.32, 11.27, 33.37], [5.28, 3.18, 33.38], [1.36, 3.17, 33.38], [4.68, 8.56, 33.13], [1.96, 8.56, 33.13], [6.64, 0.46, 33.13], [3.32, 5.85, 32.87], [1.42, 10.52, 32.75], [5.23, 10.52, 32.75], [6.64, 7.77, 32.56], [1.41, 5.04, 32.35], [5.23, 5.04, 32.35], [1.9, 2.81, 31.39], [4.75, 2.81, 31.39], [3.32, 0.06, 31.18], [1.9, 8.83, 31.02], [4.74, 8.83, 31.01], [-0.0, 1.96, 30.9], [3.32, 7.4, 30.62], [5.28, 10.79, 30.64], [1.37, 10.79, 30.64], [4.65, 4.68, 30.37], [1.99, 4.68, 30.37], [6.64, 8.06, 30.4], [3.32, 1.98, 30.1], [1.42, 6.61, 29.97], [5.22, 6.61, 29.97], [6.64, 3.85, 29.65], [1.42, 1.15, 29.61], [5.22, 1.15, 29.61], [1.94, 10.42, 28.7], [4.7, 10.42, 28.7], [3.32, 7.79, 28.47], [1.9, 4.96, 28.13], [4.74, 4.96, 28.13], [6.64, 9.59, 28.25], [3.32, 3.46, 27.87], [5.32, 6.9, 27.86], [1.32, 6.9, 27.86], [4.7, 0.77, 27.64], [1.94, 0.77, 27.64], [-0.0, 4.16, 27.71], [3.32, 9.63, 27.39], [1.43, 2.72, 27.29], [5.21, 2.72, 27.29], [6.64, 11.49, 27.23], [1.44, 8.76, 27.02], [5.2, 8.76, 27.02]], "largest_force_eV_per_A": 0.04}, "run_times": ["structure search with the learned potential PET-MAD and D3 (234 atoms): 526 s on 16 vCPUs (AMD EPYC).", "r²SCAN+rVV10 potentials and edges of a bulk crystal in our DFT code (18 atoms): 10 s on 16 vCPUs (AMD EPYC).", "HSE06 band edges of a bulk crystal in our DFT code (18 atoms): 8 s on 16 vCPUs (AMD EPYC).", "r²SCAN+rVV10 relaxation of a slab in our DFT code, 5 runs (90 to 234 atoms): 151 to 2,038 s each on 16 vCPUs (Intel Xeon).", "r²SCAN+rVV10 single point of a slab in our DFT code, 2 runs (234 atoms): 273 to 609 s each on 60 vCPUs (AMD EPYC, Intel Xeon).", "r²SCAN+rVV10 single point of a slab in our DFT code, 3 runs (90 to 144 atoms): 141 to 328 s each on 16 vCPUs (Intel Xeon)."]}